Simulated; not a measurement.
{"material": "Pm-3m YAg(100) on Cmcm CaSO₄(010)", "family": "metals on semiconductors and insulators", "design": {"substrate": "CaSO4", "film": "YAg", "fit": 1}, "method": "One abrupt interface between two stoichiometric slabs in vacuum, at 0 K, with the film strained to the substrate. Indices are on the axes of each space group's standard setting. Each crystal was relaxed beforehand in r²SCAN+rVV10 in VASP. The learned potential PET-MAD ranked its faces and endings, and with D3 chose the arrangement, and but for magnetic metals and some other magnets set the film's thinning and inner displacements and each slab's far face, which DFT holds as they are. r²SCAN+rVV10 in our DFT code (PAW, 480 eV, dipole correction) relaxed up to 6 Å on each side of the interface, and the same atoms of each slab alone, for up to three pairs of endings. The values are those of the pair with the highest work of separation less the cost of its two cuts, which is the potential's less what the bare slabs gain in DFT. Band edges are those of the unstrained bulk crystals in HSE06, plus any spin–orbit shift from r²SCAN in VASP, lined up by the atoms' potentials in each slab's middle, and followed to the interface along any field there.", "check_against_measurements": {"summary": "The barriers were compared with published measurements on 249 pairs, whatever face was measured and with a pair's two barriers related by its measured gap, and were 0.45 eV off for electrons and 0.53 for holes (root mean square), with the largest misses on wide gaps. Their differences between two substrates under one metal beat predicting none, though for electrons only narrowly without the gaps of over 5 eV, but those between two metals on one substrate didn't: they were 0.44 eV off against 0.38, though 70% of those measured at 0.2 eV or more had the right sign. The works were compared with those of 62 pairs, mostly from liquid drops on ceramics or glass and then raised by 28% (the median by which the solid metals' calculated surface energies exceed their liquids' measured surface tensions), and were 0.76 J/m² too high on average, most of all on nitrides, SiC and diamond, and their differences were worse than predicting none (1.04 against 0.54 J/m²). The dipole is unchecked. Where two metals' barriers were calculated to differ by 0.65 eV or more, the measured difference was typically a third of that, so a ranking of metals is the calculation's, and may not hold in real contacts. The 25 electron barriers that were calculated at 0.6 eV or less, with 1.5 eV or more for holes, were 0.5 eV too low on average. About a fifth of the library was added after this comparison: most of its magnets, ordered alloys and semimetals, every crystal of over 24 atoms, and those with Pr, Nd or a noble gas. Eleven electron barriers with those metals, seven of them Cr's, were then 0.77 eV off, or 0.43 without Cr on BN, which was 2.2 eV too low. Three more were stopped unfinished.", "properties": {"electron barrier": {"bar": "missed, with an error in a change of substrate of 0.63 eV, against a bar of 0.40 and 1.31 for predicting no change", "least_change_taken_as_resolved": "0.65 eV"}, "hole barrier": {"bar": "missed, with an error in a change of substrate of 0.80 eV, against a bar of 0.40 and 1.71 for predicting no change", "least_change_taken_as_resolved": "0.8 eV"}}, "failed": {"a barrier's change between two metals on one substrate": "an error of 0.44 eV, against a bar of 0.40 and 0.38 for predicting no change", "work of separation": "an error in a change of 1.04 J/m², against a bar of 0.45 and 0.54 for predicting no change"}}, "known_limit": "Against measurements of liquid metals on crystals with a gap, this method's works of separation did worse than predicting no change. They are those of ideal, clean faces, and can be many times the measured ones, above all on diamond, SiC and nitrides.", "warnings": ["Nothing tests how far the two crystals would react in time, or whether this interface could be grown. Other faces, endings or oxygen contents can give very different values."], "substrate": {"formula": "CaSO4", "space_group": "Cmcm", "lattice_lengths_A": [6.945, 6.18, 6.971], "face": "(010)", "cells_in_the_ending": 1, "outer_planes_before_relaxing": "O₂, CaS at 0.9 Å, O₂ at 1.2 Å, O₂ at 1.8 Å", "on_the_relaxed_bare_face": "each element's outermost atom lies at a depth of 0.0 Å for O, 0.8 Å for S and 0.9 Å for Ca", "hse06_gap_eV": 8.22, "r2scan_rvv10_gap_without_spin_orbit_coupling_eV": 6.95, "spin_orbit_coupling_included": false, "bare_ionisation_energy_eV": 8.54, "bare_electron_affinity_eV": 0.33}, "film": {"formula": "YAg", "space_group": "Pm-3m", "lattice_lengths_A": [3.61, 3.61, 3.61], "face": "(100)", "cells_in_the_ending": 1, "outer_planes_before_relaxing": "Y, Ag at 1.8 Å", "on_the_relaxed_bare_face": "each element's outermost atom lies at a depth of 0.0 Å for Y and 1.7 Å for Ag", "note": "The lattice lengths are the unstrained crystal's, and the bare levels the strained film's.", "bare_work_function_eV": 3.57}, "fit": "4 cells of YAg(100) on 1 of CaSO₄(010), with [001] along [100], in 48.4 Å² and 104 atoms; the film is strained by −3.5% and −3.8% in the plane and +4.4% along its normal", "values": {"electron_barrier_eV": 1.91, "hole_barrier_eV": 6.31, "work_of_separation_J_per_m2": 0.7, "shortest_distance_across_A": 2.62, "interface_dipole_eV": 1.33}, "standard_errors": {}, "definitions": {"electron_barrier_eV": "The substrate's conduction edge less the Fermi level.", "hole_barrier_eV": "The Fermi level less the substrate's valence edge.", "work_of_separation_J_per_m2": "The energy to part the interface into two relaxed slabs, with the film still strained.", "shortest_distance_across_A": "The shortest distance between an atom of the substrate and one of the film.", "interface_dipole_eV": "How far joining raises the film's levels against the substrate's, from where a common vacuum level puts them."}, "search": ["the learned potential PET-MAD, with D3's dispersion, relaxed 32 placings of 2 pairs of endings, and has a work of separation of 1.04 J/m² for this one", "CaSO₄ ends, before relaxing and in one cell of its face, in O₂, CaS at 0.9 Å, O₂ at 1.2 Å, O₂ at 1.8 Å", "YAg ends, before relaxing and in one cell of its face, in Y, Ag at 1.8 Å"], "other_endings": ["in the same DFT with YAg ending in Ag, Y at 1.8 Å, which ranks 0.27 J/m² behind: electron barrier 3.11 eV, hole barrier 5.10 eV, dipole +0.57 eV and work of separation 0.43 J/m², with a bare work function of 4.01 eV for YAg and Y–O nearest across (its joined cell's furthest atom, of Y, moved 0.55 Å)"], "bonding": "shortest distance across 2.62 Å (Y–O, the film's atom first); contacts within 1.17 times their covalent radii and 0.7 Å of both atoms' shortest: Y–O 8.3 per nm² at 2.62 Å", "structure": {"cell_A": [[6.945, 0.0, 0.0], [0.0, 6.971, 0.0], [0.0, 0.0, 48.0]], "symbols": "O O Ca S O O O O S Ca O O O O Ca S O O O O S Ca O O O O Ca S O O O O S Ca O O O O Ca S O O O O S Ca O O O O Ca S O O O O S Ca O O O O Ca S O O O O S Ca O O Ag Y Ag Y Ag Y Ag Y Ag Y Ag Y Ag Y Ag Y Ag Y Ag Y Ag Y Ag Y Ag Y Ag Y Ag Y Ag Y", "substrate_atoms": 72, "positions_from_the_learned_potential_A": [[2.24, 1.74, 7.46], [4.7, 1.75, 7.45], [6.94, 1.74, 8.34], [3.47, 1.74, 8.26], [0.01, 4.02, 8.55], [6.95, 6.42, 8.55], [3.48, 2.94, 9.17], [3.48, 0.54, 9.17], [0.0, 5.22, 9.39], [3.47, 5.23, 9.66], [1.19, 5.23, 10.3], [5.75, 5.22, 10.29], [5.76, 1.74, 10.54], [1.19, 1.74, 10.54], [3.47, 1.74, 11.35], [0.0, 1.74, 11.41], [3.47, 4.04, 11.75], [3.47, 6.41, 11.75], [0.0, 2.93, 12.3], [0.0, 0.56, 12.3], [3.47, 5.23, 12.64], [6.94, 5.23, 12.59], [4.66, 5.23, 13.5], [2.28, 5.23, 13.5], [2.28, 1.74, 13.64], [4.66, 1.74, 13.64], [0.0, 1.74, 14.49], [3.47, 1.74, 14.51], [0.0, 4.05, 14.84], [0.0, 6.41, 14.84], [3.47, 2.92, 15.39], [3.47, 0.56, 15.39], [0.0, 5.23, 15.72], [3.47, 5.23, 15.74], [1.19, 5.23, 16.59], [5.76, 5.23, 16.59], [5.76, 1.74, 16.73], [1.19, 1.74, 16.73], [3.47, 1.74, 17.58], [0.0, 1.74, 17.6], [3.47, 4.05, 17.93], [3.47, 6.41, 17.93], [0.0, 2.92, 18.48], [0.0, 0.56, 18.48], [3.47, 5.23, 18.81], [0.0, 5.23, 18.83], [4.66, 5.23, 19.68], [2.28, 5.23, 19.68], [2.28, 1.74, 19.82], [4.66, 1.74, 19.82], [0.01, 1.74, 20.54], [3.48, 1.74, 20.7], [6.91, 4.03, 21.07], [6.91, 6.43, 21.07], [3.48, 2.92, 21.61], [3.48, 0.57, 21.61], [6.87, 5.23, 21.92], [3.39, 5.23, 21.77], [1.08, 5.23, 22.86], [5.64, 5.23, 22.76], [5.75, 1.74, 23.67], [1.16, 1.74, 23.25], [3.43, 1.75, 23.92], [0.13, 1.74, 24.29], [3.34, 4.04, 24.09], [3.34, 6.43, 24.1], [0.3, 2.96, 25.16], [0.3, 0.53, 25.16], [3.28, 5.24, 24.93], [6.69, 5.23, 24.85], [4.47, 5.23, 25.86], [2.01, 5.23, 25.74], [3.09, 1.74, 40.55], [1.35, 3.48, 38.72], [3.09, 1.74, 36.83], [1.35, 3.48, 34.98], [3.09, 1.74, 33.09], [1.34, 3.49, 31.21], [3.02, 1.74, 29.36], [1.39, 3.44, 27.37], [6.56, 1.74, 40.55], [4.82, 3.48, 38.72], [6.56, 1.74, 36.83], [4.82, 3.48, 34.98], [6.56, 1.74, 33.09], [4.84, 3.48, 31.2], [6.65, 1.74, 29.23], [4.8, 3.46, 27.61], [3.09, 5.22, 40.55], [1.35, 6.96, 38.72], [3.09, 5.22, 36.83], [1.35, 6.96, 34.98], [3.09, 5.22, 33.09], [1.34, 6.95, 31.21], [3.02, 5.22, 29.32], [1.38, 0.04, 27.38], [6.56, 5.22, 40.55], [4.82, 6.96, 38.72], [6.56, 5.22, 36.83], [4.82, 6.96, 34.98], [6.56, 5.22, 33.09], [4.84, 6.96, 31.21], [6.7, 5.22, 29.09], [4.8, 0.01, 27.62]], "relaxed_positions_A": [[2.24, 1.74, 7.46], [4.7, 1.75, 7.45], [6.94, 1.74, 8.34], [3.47, 1.74, 8.26], [0.01, 4.02, 8.55], [6.95, 6.42, 8.55], [3.48, 2.94, 9.17], [3.48, 0.54, 9.17], [0.0, 5.22, 9.39], [3.47, 5.23, 9.66], [1.19, 5.23, 10.3], [5.75, 5.22, 10.29], [5.76, 1.74, 10.54], [1.19, 1.74, 10.54], [3.47, 1.74, 11.35], [0.0, 1.74, 11.41], [3.47, 4.04, 11.75], [3.47, 6.41, 11.75], [0.0, 2.93, 12.3], [0.0, 0.56, 12.3], [3.47, 5.23, 12.64], [6.94, 5.23, 12.59], [4.66, 5.23, 13.5], [2.28, 5.23, 13.5], [2.28, 1.74, 13.64], [4.66, 1.74, 13.64], [0.0, 1.74, 14.49], [3.47, 1.74, 14.51], [0.0, 4.05, 14.84], [0.0, 6.41, 14.84], [3.47, 2.92, 15.39], [3.47, 0.56, 15.39], [0.0, 5.23, 15.72], [3.47, 5.23, 15.74], [1.19, 5.23, 16.59], [5.76, 5.23, 16.59], [5.76, 1.74, 16.73], [1.19, 1.74, 16.73], [3.47, 1.74, 17.58], [0.0, 1.74, 17.6], [3.47, 4.05, 17.93], [3.47, 6.41, 17.93], [0.0, 2.92, 18.48], [0.0, 0.56, 18.48], [3.47, 5.23, 18.81], [0.0, 5.23, 18.83], [4.66, 5.23, 19.68], [2.28, 5.23, 19.68], [2.28, 1.74, 19.82], [4.66, 1.74, 19.82], [0.0, 1.74, 20.73], [3.47, 1.74, 20.7], [6.92, 4.04, 20.98], [6.92, 6.41, 20.98], [3.48, 2.93, 21.59], [3.48, 0.56, 21.58], [6.91, 5.23, 21.86], [3.43, 5.23, 21.87], [1.14, 5.23, 22.75], [5.7, 5.23, 22.72], [5.78, 1.75, 23.11], [1.21, 1.74, 23.0], [3.48, 1.74, 23.85], [0.06, 1.74, 23.95], [3.41, 4.05, 24.05], [3.41, 6.41, 24.05], [0.1, 2.95, 24.81], [0.1, 0.54, 24.8], [3.38, 5.23, 24.92], [6.82, 5.23, 24.86], [4.58, 5.23, 25.81], [2.13, 5.23, 25.74], [3.27, 1.74, 40.56], [1.53, 3.48, 38.74], [3.27, 1.74, 36.85], [1.53, 3.48, 34.99], [3.26, 1.74, 33.11], [1.51, 3.48, 31.27], [3.23, 1.74, 29.55], [1.59, 3.44, 27.59], [6.74, 1.74, 40.56], [5.0, 3.48, 38.74], [6.74, 1.74, 36.85], [5.0, 3.48, 34.99], [6.74, 1.74, 33.11], [5.02, 3.49, 31.24], [6.8, 1.74, 29.3], [4.98, 3.46, 27.71], [3.27, 5.23, 40.56], [1.53, 6.97, 38.74], [3.27, 5.23, 36.85], [1.53, 6.97, 34.99], [3.26, 5.22, 33.11], [1.51, 6.96, 31.27], [3.19, 5.22, 29.4], [1.59, 0.03, 27.6], [6.74, 5.23, 40.56], [5.0, 6.97, 38.74], [6.74, 5.23, 36.85], [5.0, 6.97, 34.99], [6.74, 5.22, 33.11], [5.02, 6.96, 31.24], [6.84, 5.22, 29.29], [4.98, 0.01, 27.71]], "largest_force_eV_per_A": 0.065}, "run_times": ["structure search with the learned potential PET-MAD and D3 (104 atoms): 237 s on 16 vCPUs (Intel Xeon).", "r²SCAN+rVV10 potentials and edges of a bulk crystal in our DFT code (12 atoms): 5 s on 16 vCPUs (AMD EPYC).", "HSE06 band edges of a bulk crystal in our DFT code (12 atoms): 8 s on 16 vCPUs (AMD EPYC).", "r²SCAN+rVV10 relaxation of a slab in our DFT code, 4 runs (32 to 104 atoms): 24 to 381 s each on 16 vCPUs (AMD EPYC).", "r²SCAN+rVV10 single point of a slab in our DFT code, 5 runs (32 to 104 atoms): 48 to 292 s each on 16 vCPUs (AMD EPYC).", "r²SCAN+rVV10 relaxation of a slab in our DFT code (104 atoms): 687 s on 16 vCPUs (AMD EPYC)."]}